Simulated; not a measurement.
{"series": "Adsorption of NMe3 on bare oxides", "what_changes": "the oxide", "about": "These values are gathered from the members' own records, and the series may have further members that aren't given here. A pair of members is compared in the methods that have both. The methods disagree on it if two put it in opposite orders, each by more than any stated margin, and it's otherwise too close to tell if one is within that margin. Signs are counted likewise. A percentage is null where the mean size is within the margin. Agreement between methods doesn't show that they're right.", "quantities": [{"quantity": "adsorption energy, in eV", "methods_and_checks": ["Plane-wave PAW DFT, with one adsorbate in a periodic slab's cell. A learned potential proposed the poses, r²SCAN+rVV10 relaxed the best, and the other functionals took its lowest structure, which they relaxed again on metals and left as it was elsewhere, so another form may be lower in them. Each value is for the lowest structure found in which the adsorbate stays whole, counted from the clean slab and the free adsorbate, and is negative for binding. A member that reacted in every start, or in effect in its lowest structure, is missing. Reactions weren't searched for and no barrier was calculated, so a member with no remark on a lower product may be only metastable too. Members can also differ in their cell, as each one's coverage shows, and unlike surfaces in their slab's thickness and in how fully they're ended."], "members": [{"member": "bare α-Al₂O₃(0001)", "note": "0.7 per nm²; N bonded to the surface's Al at 1.97 Å", "r²SCAN+rVV10": -2.29, "rev-vdW-DF2": -2.1, "RPBE-D3": -2.08, "HSE06-D3": -2.36, "ωB97M-V": -2.34}, {"member": "bare Cu₂O(111)", "note": "0.8 per nm²; N bonded to the surface's Cu at 1.95 Å; counted from another form of the clean slab, 0.11 eV below its first in r²SCAN+rVV10", "r²SCAN+rVV10": -1.86, "rev-vdW-DF2": -1.65, "RPBE-D3": -1.91, "HSE06-D3": -1.91, "ωB97M-V": -2.0}, {"member": "bare monoclinic ZrO₂(-111)", "note": "0.8 per nm²; N bonded to the surface's Zr at 2.53 Å", "r²SCAN+rVV10": -1.46, "rev-vdW-DF2": -1.26, "RPBE-D3": -1.27, "HSE06-D3": -1.49, "ωB97M-V": -1.55}, {"member": "bare α-MoO₃(010)", "note": "0.8 per nm²; no bond to the surface; its own record has a doubt", "r²SCAN+rVV10": -0.55, "rev-vdW-DF2": -0.59, "RPBE-D3": -0.51, "HSE06-D3": -0.26}, {"member": "bare monoclinic HfO₂(-111)", "note": "0.8 per nm²; N bonded to the surface's Hf at 2.50 Å", "r²SCAN+rVV10": -1.54, "rev-vdW-DF2": -1.29, "RPBE-D3": -1.28, "HSE06-D3": -1.52, "ωB97M-V": -1.6}, {"member": "bare monoclinic WO₃(001)", "note": "0.9 per nm²; N bonded to the surface's W at 2.54 Å", "r²SCAN+rVV10": -1.16, "rev-vdW-DF2": -0.9, "RPBE-D3": -1.02, "HSE06-D3": -1.16, "ωB97M-V": -1.2}], "agreement": {"margin": 0.05, "all methods": {"on_each_member's_sign": {"agree": 6, "disagree": 0}, "on_each_pair's_order": {"agree": 14, "disagree": 0, "too_close_to_tell": 1}}, "rev-vdW-DF2 against r²SCAN+rVV10": {"on_each_member's_sign": {"agree": 6, "disagree": 0}, "on_each_pair's_order": {"agree": 14, "disagree": 0, "too_close_to_tell": 1}, "mean_difference": 0.178, "mean_absolute_difference_as_percent_of_the_mean_size": 13.0, "mean_absolute_difference_in_changes_between_members_as_percent_of_their_mean_size": 15.5}, "RPBE-D3 against r²SCAN+rVV10": {"on_each_member's_sign": {"agree": 6, "disagree": 0}, "on_each_pair's_order": {"agree": 14, "disagree": 0, "too_close_to_tell": 1}, "mean_difference": 0.132, "mean_absolute_difference_as_percent_of_the_mean_size": 10.0, "mean_absolute_difference_in_changes_between_members_as_percent_of_their_mean_size": 19.4}, "HSE06-D3 against r²SCAN+rVV10": {"on_each_member's_sign": {"agree": 6, "disagree": 0}, "on_each_pair's_order": {"agree": 14, "disagree": 0, "too_close_to_tell": 1}, "mean_difference": 0.0267, "mean_absolute_difference_as_percent_of_the_mean_size": 5.2, "mean_absolute_difference_in_changes_between_members_as_percent_of_their_mean_size": 18.7}, "ωB97M-V against r²SCAN+rVV10": {"on_each_member's_sign": {"agree": 5, "disagree": 0}, "on_each_pair's_order": {"agree": 9, "disagree": 0, "too_close_to_tell": 1}, "mean_difference": -0.076, "mean_absolute_difference_as_percent_of_the_mean_size": 4.6, "mean_absolute_difference_in_changes_between_members_as_percent_of_their_mean_size": 9.0}}}]}